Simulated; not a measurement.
{"formula": "Cs3AtO4", "space_group": "Imm2", "property": "effective masses", "method": {"name": "r²SCAN+rVV10 without spin–orbit coupling or phonons, as the bare bands' conductivity masses, averaged over each edge's carriers at 300 K", "program": "The DFT code and BoltzTraP2 26.3.1", "known_error": "In our tests against HSE06 with spin–orbit coupling, r²SCAN's mean masses were 8% off for the electrons of 12 semiconductors and 13% off for the holes of nine, which were mostly too light."}, "notes": ["A carrier's mass is the harmonic mean over directions.", "The distance to the next band is the least at one k-point, among the states within 0.1 eV of the edge.", "Spin–orbit coupling on its heavy atoms can change the masses markedly.", "Values are capped at 50 mₑ. A heavier mass is only rough, and the interpolation's noise can make it far too light.", "Coordinates of k are in the reciprocal axes of the conventional cell.", "The remaining notes are on the crystal's structure and ground state.", "Nearly all the compounds of At from which the hull is built are copies of like elements' compounds, so a missing competing phase is likelier than usual.", "Spin–orbit coupling, left out unless a result names it, is strong in At. In our r²SCAN tests it raised four astatides' formation energies by 0.2 eV per At atom, lowered KAtF₄'s by as much, and narrowed the astatides' gaps by up to 0.9 eV.", "The gap in r²SCAN+rVV10 is typically 20 to 30% too narrow, by our tests.", "With spin–orbit coupling a gap in r²SCAN+rVV10 is usually too narrow, so it needn't be nearer the real one than the gap without."], "values": {"electron_mass_mₑ": 1.3, "electron_masses_by_direction_mₑ": {"along a": 0.81, "along c": 1.1, "along b": 4.4}, "electron_density_of_states_mass_mₑ": 3.4, "effective_density_of_conduction_states_at_300_K_per_cm3": 1.6e+20, "conduction_bottom_at": "near k = (0.44, 0.07, 0)", "distance_to_the_next_conduction_band_eV": 0.39, "hole_mass_mₑ": 1.4, "hole_masses_by_direction_mₑ": {"along b": 0.49, "along a": 34, "along c": "over 50"}, "hole_density_of_states_mass_mₑ": 7.6, "effective_density_of_valence_states_at_300_K_per_cm3": 5.3e+20, "valence_top_at": "zone-boundary point k = (0.5, 0.5, 0)", "distance_to_the_next_valence_band_eV": 0.59}, "structure": {"cell": {"a": 6.486, "b": 9.969, "c": 6.239}, "sites": [["Cs", "2a", 0, 0, 0], ["Cs", "4d", 0, 0.2473, 0.4685], ["At", "2b", 0, 0.5, 0.9679], ["O", "4c", 0.2688, 0, 0.6655], ["O", "4d", 0, 0.2939, 0.9464]], "relaxed_in": "r²SCAN+rVV10", "starting_structure": "a guess, made by putting other elements into another crystal's structure, with its cell estimated from like compounds, by learned potentials and a fit to DFT's volumes"}, "ground_state": {"method": "r²SCAN+rVV10", "program": "dft", "energy_above_hull_meV_per_atom": 33, "magnetic_order": "none"}, "notes_on_the_results": {"notes": ["Holes, whose edge lies at the zone-boundary point k = (0.5, 0.5, 0): 0.49 mₑ along b, 34.1 along a and 52 along c, with a harmonic mean of 1.44. Their density-of-states mass, with all bands and valleys, is 7.62 mₑ. At the edge's own wavevector, the next band lies 0.72 eV lower. Among the states within 0.1 eV of the edge, that vertical distance falls to about 0.59 eV."]}, "run_times": {"this_property": ["r²SCAN+rVV10 single point with band energies, 3 runs (8 atoms, 48 k-points): from 33 s (bands at 48 k-points) to 36 s (bands at 1 k-point) on 4 vCPUs (Intel Xeon), summing to 1.8 min.", "r²SCAN+rVV10 single point with band energies, 4 runs (8 atoms, 48 k-points): from 23 s (bands at 274 k-points) to 37 s (bands at 320 k-points) on 16 vCPUs (Intel Xeon), summing to 2.1 min.", "BoltzTraP2, band interpolation and Boltzmann transport (8 atoms, 3 bands, 616 irreducible k-points): 16 s on 4 vCPUs (Intel Xeon).", "Together these used 42 vCPU-minutes."]}}